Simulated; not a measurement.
{"material": "F-43m AlP(110) on P3₁21 GeO₂(10-10)", "family": "junctions of semiconductors and insulators", "design": {"substrate": "GeO2 P3_121", "film": "AlP", "fit": 1}, "method": "One abrupt interface between two stoichiometric slabs in vacuum, at 0 K, with the film strained to the substrate. Indices are on the axes of each space group's standard setting. Each crystal was relaxed beforehand in r²SCAN+rVV10 in VASP. The learned potential PET-MAD ranked its faces and endings, and with D3 chose the arrangement, and but for magnetic metals and some other magnets set the film's thinning and inner displacements and each slab's far face, which DFT holds as they are. r²SCAN+rVV10 in our DFT code (PAW, 480 eV, dipole correction) relaxed up to 6 Å on each side of the interface, and the same atoms of each slab alone, for up to three pairs of endings. The values are those of the pair with the highest work of separation less the cost of its two cuts, which is the potential's less what the bare slabs gain in DFT. Band edges are those of the unstrained bulk crystals in HSE06, plus any spin–orbit shift from r²SCAN in VASP, lined up by the atoms' potentials in each slab's middle, and followed to the interface along any field there.", "check_against_measurements": {"summary": "The valence offsets were compared with published measurements on 103 pairs, whatever face was measured, and the conduction offsets on 40, many of them derived from measured gaps. They were 0.91 and 0.93 eV off (root mean square). Half of the valence offsets were within 0.38 eV, but 19 missed by over 1 eV, and the worst by 3.9 eV. Sorted afterwards, those with a face that is said to be made neutral by a partly filled plane, or with a warning of a field, did no better than predicting no change, and those with a gap of over 6 eV were about 1.2 eV off. The work and the dipole are unchecked. About a fifth of the library was added after this comparison: most of its magnets, ordered alloys and semimetals, every crystal of over 24 atoms, and those with Pr, Nd or a noble gas.", "properties": {"valence offset": {"bar": "missed, with a mean error in a change of 0.92 eV, against a bar of 0.35 and 1.76 for predicting no change", "least_change_taken_as_resolved": "0.95 eV"}, "conduction offset": {"bar": "missed, with a mean error in a change of 0.70 eV, against a bar of 0.35 and 1.42 for predicting no change", "least_change_taken_as_resolved": "0.95 eV"}}}, "known_limit": "Our DFT code often warns that a k-mesh, which is shifted off Γ, lacks the crystal's symmetry. For 107 bulk crystals with that warning, the HSE06 gaps were within 0.1 eV of VASP's. Its effect on the slabs is untested.", "warnings": ["Nothing tests how far the two crystals would react in time, or whether this interface could be grown. Other faces, endings or oxygen contents can give very different values."], "caution": "Some of these results are doubtful; see the notes after them.", "substrate": {"formula": "GeO2", "space_group": "P3_121", "lattice_lengths_A": [4.927, 4.927, 5.651], "face": "(10-10)", "cells_in_the_ending": 1, "outer_planes_before_relaxing": "O, GeO at 0.5 Å, GeO at 1.2 Å, O at 1.6 Å", "on_the_relaxed_bare_face": "each element's outermost atom lies at a depth of 0.0 Å for O and 0.6 Å for Ge", "hse06_gap_eV": 5.43, "r2scan_rvv10_gap_without_spin_orbit_coupling_eV": 4.14, "spin_orbit_coupling_included": true, "bare_ionisation_energy_eV": 10.21, "bare_electron_affinity_eV": 4.77}, "film": {"formula": "AlP", "space_group": "F-43m", "lattice_lengths_A": [5.464, 5.464, 5.464], "face": "(110)", "cells_in_the_ending": 1, "outer_planes_before_relaxing": "AlP, AlP at 1.9 Å", "on_the_relaxed_bare_face": "each element's outermost atom lies at a depth of 0.0 Å for P and 0.6 Å for Al", "note": "The lattice lengths are the unstrained crystal's, and the bare levels the strained film's.", "hse06_gap_eV": 2.27, "r2scan_rvv10_gap_without_spin_orbit_coupling_eV": 1.86, "spin_orbit_coupling_included": false, "bare_ionisation_energy_eV": 6.26, "bare_electron_affinity_eV": 3.99}, "fit": "4 cells of AlP(110) on 3 of GeO₂(10-10), with [001] along [0001], in 83.5 Å² and 215 atoms; the film is strained by +3.4% and −4.3% in the plane and −0.4% along its normal", "values": {"valence_offset_eV": 2.64, "conduction_offset_eV": -0.53, "work_of_separation_J_per_m2": 2.31, "shortest_distance_across_A": 1.69, "interface_dipole_eV": -1.3, "alignment": "straddling (type I), with the lower conduction edge in AlP and the higher valence edge in AlP"}, "standard_errors": {}, "definitions": {"valence_offset_eV": "The film's valence edge less the substrate's.", "conduction_offset_eV": "The film's conduction edge less the substrate's.", "work_of_separation_J_per_m2": "The energy to part the interface into two relaxed slabs, with the film still strained.", "shortest_distance_across_A": "The shortest distance between an atom of the substrate and one of the film.", "interface_dipole_eV": "How far joining raises the film's levels against the substrate's, from where a common vacuum level puts them."}, "search": ["the learned potential PET-MAD, with D3's dispersion, relaxed 32 placings of 2 pairs of endings, and has a work of separation of 2.27 J/m² for this one", "GeO₂ ends, before relaxing and in one cell of its face, in O, GeO at 0.5 Å, GeO at 1.2 Å, O at 1.6 Å", "AlP ends, before relaxing and in one cell of its face, in AlP, AlP at 1.9 Å"], "other_endings": ["in the same DFT with GeO₂ ending in O, Ge at 0.4 Å, O at 0.7 Å, O at 1.7 Å, which ranks 1.20 J/m² behind: valence offset +3.21 eV, conduction offset +0.04 eV, dipole −0.23 eV and work of separation 1.37 J/m², with a bare ionisation energy of 9.70 eV for GeO₂ and Al–O nearest across (its joined cell's furthest atom, of O, moved 1.05 Å; less sure, for states deep in a bare slab's gap and a rearranged bare slab)"], "bonding": "shortest distance across 1.69 Å (Al–O, the film's atom first); contacts within 1.17 times their covalent radii and 0.7 Å of both atoms' shortest: Al–O 4.8 per nm² at 1.69–1.92 Å, P–Ge 3.6 per nm² at 2.31–2.35 Å", "structure": {"cell_A": [[0.0, 5.651, 0.0], [-14.782, 0.0, 0.0], [0.0, 0.0, 51.84]], "symbols": "O Ge O O O Ge Ge O O O Ge O O O Ge Ge O O O Ge O O O Ge Ge O O O Ge O O O Ge Ge O O O Ge O O O Ge Ge O O O Ge O O O Ge Ge O O O Ge O O O Ge Ge O O O Ge O O O Ge Ge O O O Ge O O O Ge Ge O O O Ge O O O Ge Ge O O O Ge O O O Ge Ge O O O Ge O O O Ge Ge O O O Ge O O O Ge Ge O O O Ge O O O Ge Ge O O O Ge O O O Ge Ge O O Al P Al P Al P Al P Al P Al P Al P Al P Al P Al P Al P Al P Al P Al P Al P Al P Al P Al P Al P Al P Al P Al P Al P Al P Al P Al P Al P Al P Al P Al P Al P Al P Al P Al P Al P Al P Al P Al P Al P Al P", "substrate_atoms": 135, "positions_from_the_learned_potential_A": [[-6.41, 0.48, 6.54], [-10.64, 1.82, 7.44], [-5.86, 3.28, 6.5], [-8.99, 1.38, 7.79], [-8.13, 4.32, 7.92], [-6.49, 4.62, 7.43], [-8.94, 5.58, 8.8], [-5.63, 4.97, 8.96], [-6.39, 2.23, 8.98], [-8.24, 0.4, 10.31], [-7.2, 1.8, 10.46], [-8.15, 3.22, 10.81], [-6.1, 1.4, 11.76], [-5.49, 4.26, 12.11], [-8.75, 3.77, 12.35], [-6.29, 0.0, 12.81], [-7.95, 5.16, 13.04], [-8.56, 2.37, 13.39], [-5.66, 0.49, 14.36], [-9.59, 1.88, 14.71], [-5.66, 3.28, 15.06], [-8.56, 1.4, 16.03], [-7.95, 4.26, 16.38], [-6.29, 3.77, 16.62], [-8.75, 0.0, 17.07], [-5.49, 5.16, 17.31], [-6.1, 2.37, 17.66], [-8.13, 0.49, 18.63], [-7.13, 1.88, 18.98], [-8.13, 3.28, 19.33], [-6.1, 1.4, 20.3], [-5.49, 4.26, 20.65], [-8.75, 3.77, 20.88], [-6.29, 5.65, 21.31], [-7.94, 5.16, 21.57], [-8.55, 2.38, 21.92], [-5.58, 0.41, 22.84], [-9.59, 1.87, 23.21], [-5.84, 3.14, 23.54], [-8.5, 1.47, 24.53], [-8.22, 4.31, 24.81], [-6.56, 3.77, 24.98], [-8.82, 0.11, 25.6], [-5.81, 5.27, 25.45], [-6.41, 2.7, 26.3], [-1.49, 0.48, 6.54], [-5.71, 1.82, 7.44], [-0.94, 3.28, 6.5], [-4.06, 1.38, 7.79], [-3.21, 4.32, 7.92], [-1.56, 4.62, 7.43], [-4.01, 5.58, 8.8], [-0.71, 4.97, 8.96], [-1.47, 2.23, 8.98], [-3.31, 0.4, 10.31], [-2.27, 1.8, 10.46], [-3.22, 3.22, 10.81], [-1.17, 1.4, 11.76], [-0.56, 4.26, 12.11], [-3.83, 3.77, 12.35], [-1.36, 0.0, 12.81], [-3.02, 5.16, 13.04], [-3.63, 2.37, 13.39], [-0.74, 0.49, 14.36], [-4.66, 1.88, 14.71], [-0.74, 3.28, 15.06], [-3.63, 1.4, 16.03], [-3.02, 4.26, 16.38], [-1.36, 3.77, 16.62], [-3.83, 0.0, 17.07], [-0.56, 5.16, 17.31], [-1.17, 2.37, 17.66], [-3.2, 0.49, 18.63], [-2.2, 1.88, 18.98], [-3.2, 3.28, 19.33], [-1.17, 1.4, 20.3], [-0.56, 4.26, 20.65], [-3.83, 3.77, 20.88], [-1.35, 0.01, 21.33], [-3.0, 5.16, 21.57], [-3.63, 2.43, 22.02], [-0.71, 0.47, 22.89], [-4.69, 1.84, 23.28], [-0.94, 2.97, 24.13], [-3.76, 1.39, 24.71], [-3.07, 4.36, 25.53], [-1.36, 3.93, 25.52], [-4.17, 0.07, 25.82], [-0.37, 5.35, 25.57], [-1.21, 2.92, 27.02], [-11.34, 0.48, 6.54], [-0.78, 1.82, 7.44], [-10.79, 3.28, 6.5], [-13.92, 1.38, 7.79], [-13.06, 4.32, 7.92], [-11.41, 4.62, 7.43], [-13.87, 5.58, 8.8], [-10.56, 4.97, 8.96], [-11.32, 2.23, 8.98], [-13.17, 0.4, 10.31], [-12.13, 1.8, 10.46], [-13.08, 3.22, 10.81], [-11.02, 1.4, 11.76], [-10.41, 4.26, 12.11], [-13.68, 3.77, 12.35], [-11.22, 0.0, 12.81], [-12.88, 5.16, 13.04], [-13.49, 2.37, 13.39], [-10.59, 0.49, 14.36], [-14.52, 1.88, 14.71], [-10.59, 3.28, 15.06], [-13.49, 1.4, 16.03], [-12.88, 4.26, 16.38], [-11.22, 3.77, 16.62], [-13.68, 0.0, 17.07], [-10.41, 5.16, 17.31], [-11.02, 2.37, 17.66], [-13.06, 0.49, 18.63], [-12.06, 1.88, 18.98], [-13.06, 3.28, 19.33], [-11.02, 1.4, 20.3], [-10.41, 4.26, 20.65], [-13.68, 3.77, 20.88], [-11.21, 5.64, 21.31], [-12.87, 5.17, 21.55], [-13.62, 2.5, 22.09], [-10.53, 0.45, 22.84], [-14.56, 1.85, 23.41], [-10.7, 3.19, 23.52], [-13.31, 1.35, 24.56], [-12.82, 4.09, 25.16], [-11.09, 3.84, 25.08], [-13.42, 0.01, 25.68], [-10.56, 5.47, 25.48], [-10.46, 2.84, 26.31], [-4.93, 4.47, 44.7], [-3.08, 3.3, 45.34], [-3.07, 2.06, 43.33], [-4.92, 0.62, 43.23], [-4.92, 4.87, 41.3], [-3.07, 3.42, 41.34], [-3.07, 2.06, 39.41], [-4.92, 0.62, 39.41], [-4.92, 4.89, 37.48], [-3.07, 3.44, 37.48], [-3.07, 2.06, 35.56], [-4.92, 0.62, 35.56], [-4.92, 4.89, 33.63], [-3.07, 3.44, 33.63], [-3.11, 2.03, 31.77], [-4.96, 0.6, 31.7], [-4.83, 4.91, 29.74], [-3.04, 3.47, 29.96], [-2.57, 2.14, 28.11], [-4.56, 0.85, 27.95], [-8.62, 4.47, 44.7], [-6.78, 3.3, 45.34], [-6.77, 2.06, 43.33], [-8.62, 0.62, 43.23], [-8.61, 4.87, 41.3], [-6.77, 3.42, 41.34], [-6.77, 2.06, 39.41], [-8.62, 0.62, 39.41], [-8.62, 4.89, 37.48], [-6.77, 3.44, 37.48], [-6.77, 2.06, 35.56], [-8.62, 0.62, 35.56], [-8.62, 4.89, 33.63], [-6.77, 3.44, 33.63], [-6.78, 2.09, 31.66], [-8.62, 0.61, 31.62], [-8.62, 4.82, 29.68], [-6.71, 3.47, 29.7], [-6.6, 2.01, 27.82], [-8.57, 0.68, 27.82], [-12.32, 4.47, 44.7], [-10.47, 3.3, 45.34], [-10.46, 2.06, 43.33], [-12.31, 0.62, 43.23], [-12.31, 4.87, 41.3], [-10.46, 3.42, 41.34], [-10.46, 2.06, 39.41], [-12.31, 0.62, 39.41], [-12.31, 4.89, 37.48], [-10.46, 3.44, 37.48], [-10.46, 2.06, 35.56], [-12.31, 0.62, 35.56], [-12.31, 4.89, 33.63], [-10.46, 3.44, 33.63], [-10.47, 2.08, 31.65], [-12.28, 0.58, 31.66], [-12.41, 4.91, 29.66], [-10.53, 3.45, 29.68], [-10.58, 2.0, 27.78], [-12.64, 0.79, 27.76], [-1.23, 4.47, 44.7], [-14.17, 3.3, 45.34], [-14.16, 2.06, 43.33], [-1.22, 0.62, 43.23], [-1.22, 4.87, 41.3], [-14.16, 3.42, 41.34], [-14.16, 2.06, 39.41], [-1.23, 0.62, 39.41], [-1.23, 4.89, 37.48], [-14.16, 3.44, 37.48], [-14.16, 2.06, 35.56], [-1.23, 0.62, 35.56], [-1.23, 4.89, 33.63], [-14.16, 3.44, 33.63], [-14.1, 2.04, 31.75], [-1.21, 0.7, 31.88], [-1.22, 4.87, 30.12], [-14.19, 3.44, 29.89], [-14.66, 2.05, 28.07], [-1.29, 0.31, 28.19]], "relaxed_positions_A": [[-6.41, 0.48, 6.54], [-10.64, 1.82, 7.44], [-5.86, 3.28, 6.5], [-8.99, 1.38, 7.79], [-8.13, 4.32, 7.92], [-6.49, 4.62, 7.43], [-8.94, 5.58, 8.8], [-5.63, 4.97, 8.96], [-6.39, 2.23, 8.98], [-8.24, 0.4, 10.31], [-7.2, 1.8, 10.46], [-8.15, 3.22, 10.81], [-6.1, 1.4, 11.76], [-5.49, 4.26, 12.11], [-8.75, 3.77, 12.35], [-6.29, 0.0, 12.81], [-7.95, 5.16, 13.04], [-8.56, 2.37, 13.39], [-5.66, 0.49, 14.36], [-9.59, 1.88, 14.71], [-5.66, 3.28, 15.06], [-8.56, 1.4, 16.03], [-7.95, 4.26, 16.38], [-6.29, 3.77, 16.62], [-8.75, 0.0, 17.07], [-5.49, 5.16, 17.31], [-6.1, 2.37, 17.66], [-8.13, 0.49, 18.63], [-7.13, 1.88, 18.98], [-8.13, 3.28, 19.33], [-6.1, 1.4, 20.3], [-5.49, 4.26, 20.65], [-8.75, 3.77, 20.88], [-6.29, 5.65, 21.32], [-7.94, 5.16, 21.57], [-8.54, 2.37, 21.9], [-5.58, 0.42, 22.84], [-9.58, 1.87, 23.21], [-5.82, 3.16, 23.51], [-8.48, 1.46, 24.51], [-8.21, 4.31, 24.78], [-6.55, 3.77, 24.95], [-8.8, 0.11, 25.58], [-5.81, 5.27, 25.45], [-6.37, 2.68, 26.25], [-1.49, 0.48, 6.54], [-5.71, 1.82, 7.44], [-0.94, 3.28, 6.5], [-4.06, 1.38, 7.79], [-3.21, 4.32, 7.92], [-1.56, 4.62, 7.43], [-4.01, 5.58, 8.8], [-0.71, 4.97, 8.96], [-1.47, 2.23, 8.98], [-3.31, 0.4, 10.31], [-2.27, 1.8, 10.46], [-3.22, 3.22, 10.81], [-1.17, 1.4, 11.76], [-0.56, 4.26, 12.11], [-3.83, 3.77, 12.35], [-1.36, 0.0, 12.81], [-3.02, 5.16, 13.04], [-3.63, 2.37, 13.39], [-0.74, 0.49, 14.36], [-4.66, 1.88, 14.71], [-0.74, 3.28, 15.06], [-3.63, 1.4, 16.03], [-3.02, 4.26, 16.38], [-1.36, 3.77, 16.62], [-3.83, 0.0, 17.07], [-0.56, 5.16, 17.31], [-1.17, 2.37, 17.66], [-3.2, 0.49, 18.63], [-2.2, 1.88, 18.98], [-3.2, 3.28, 19.33], [-1.17, 1.4, 20.3], [-0.56, 4.26, 20.65], [-3.83, 3.77, 20.88], [-1.35, 0.01, 21.34], [-3.0, 5.16, 21.56], [-3.62, 2.42, 22.0], [-0.7, 0.47, 22.89], [-4.68, 1.85, 23.28], [-0.94, 2.98, 24.1], [-3.74, 1.39, 24.7], [-3.07, 4.34, 25.5], [-1.36, 3.94, 25.5], [-4.16, 0.07, 25.82], [-0.36, 5.36, 25.53], [-1.2, 2.92, 26.99], [-11.34, 0.48, 6.54], [-0.78, 1.82, 7.44], [-10.79, 3.28, 6.5], [-13.92, 1.38, 7.79], [-13.06, 4.32, 7.92], [-11.41, 4.62, 7.43], [-13.87, 5.58, 8.8], [-10.56, 4.97, 8.96], [-11.32, 2.23, 8.98], [-13.17, 0.4, 10.31], [-12.13, 1.8, 10.46], [-13.08, 3.22, 10.81], [-11.02, 1.4, 11.76], [-10.41, 4.26, 12.11], [-13.68, 3.77, 12.35], [-11.22, 0.0, 12.81], [-12.88, 5.16, 13.04], [-13.49, 2.37, 13.39], [-10.59, 0.49, 14.36], [-14.52, 1.88, 14.71], [-10.59, 3.28, 15.06], [-13.49, 1.4, 16.03], [-12.88, 4.26, 16.38], [-11.22, 3.77, 16.62], [-13.68, 0.0, 17.07], [-10.41, 5.16, 17.31], [-11.02, 2.37, 17.66], [-13.06, 0.49, 18.63], [-12.06, 1.88, 18.98], [-13.06, 3.28, 19.33], [-11.02, 1.4, 20.3], [-10.41, 4.26, 20.65], [-13.68, 3.77, 20.88], [-11.21, 5.64, 21.32], [-12.87, 5.17, 21.55], [-13.61, 2.49, 22.08], [-10.52, 0.45, 22.84], [-14.55, 1.86, 23.41], [-10.69, 3.2, 23.49], [-13.3, 1.36, 24.55], [-12.82, 4.1, 25.12], [-11.08, 3.85, 25.05], [-13.42, 0.01, 25.67], [-10.54, 5.47, 25.46], [-10.45, 2.84, 26.27], [-4.92, 4.47, 44.7], [-3.08, 3.3, 45.34], [-3.07, 2.06, 43.33], [-4.92, 0.62, 43.22], [-4.91, 4.87, 41.3], [-3.07, 3.42, 41.34], [-3.07, 2.06, 39.4], [-4.92, 0.62, 39.4], [-4.92, 4.89, 37.48], [-3.07, 3.44, 37.48], [-3.07, 2.06, 35.56], [-4.92, 0.62, 35.56], [-4.92, 4.89, 33.63], [-3.07, 3.44, 33.63], [-3.11, 2.03, 31.76], [-4.95, 0.6, 31.69], [-4.82, 4.91, 29.74], [-3.04, 3.47, 29.93], [-2.57, 2.14, 28.08], [-4.56, 0.86, 27.95], [-8.62, 4.47, 44.7], [-6.77, 3.3, 45.34], [-6.76, 2.06, 43.33], [-8.61, 0.62, 43.22], [-8.61, 4.87, 41.3], [-6.76, 3.42, 41.34], [-6.77, 2.06, 39.4], [-8.61, 0.62, 39.4], [-8.61, 4.89, 37.48], [-6.77, 3.44, 37.48], [-6.77, 2.06, 35.56], [-8.61, 0.62, 35.56], [-8.61, 4.89, 33.63], [-6.77, 3.44, 33.63], [-6.77, 2.09, 31.66], [-8.62, 0.61, 31.61], [-8.62, 4.81, 29.67], [-6.71, 3.47, 29.68], [-6.6, 2.03, 27.79], [-8.56, 0.68, 27.81], [-12.32, 4.47, 44.7], [-10.47, 3.3, 45.34], [-10.46, 2.06, 43.33], [-12.31, 0.62, 43.22], [-12.31, 4.87, 41.3], [-10.46, 3.42, 41.34], [-10.46, 2.06, 39.4], [-12.31, 0.62, 39.4], [-12.31, 4.89, 37.48], [-10.46, 3.44, 37.48], [-10.46, 2.06, 35.56], [-12.31, 0.62, 35.56], [-12.31, 4.89, 33.63], [-10.46, 3.44, 33.63], [-10.47, 2.09, 31.65], [-12.28, 0.58, 31.65], [-12.4, 4.91, 29.65], [-10.53, 3.44, 29.66], [-10.57, 2.01, 27.74], [-12.62, 0.8, 27.74], [-1.23, 4.47, 44.7], [-14.16, 3.3, 45.34], [-14.16, 2.06, 43.33], [-1.22, 0.62, 43.22], [-1.22, 4.87, 41.3], [-14.16, 3.42, 41.34], [-14.16, 2.06, 39.4], [-1.22, 0.62, 39.4], [-1.22, 4.89, 37.48], [-14.16, 3.44, 37.48], [-14.16, 2.06, 35.56], [-1.22, 0.62, 35.56], [-1.22, 4.89, 33.63], [-14.16, 3.44, 33.63], [-14.09, 2.05, 31.74], [-1.2, 0.71, 31.87], [-1.22, 4.89, 30.1], [-14.18, 3.45, 29.87], [-14.65, 2.05, 28.05], [-1.28, 0.3, 28.14]], "largest_force_eV_per_A": 0.062}, "notes_on_the_results": {"warnings": ["Alone, the slab of GeO₂ has states deep in its gap, as a face that isn't fully reconstructed does. Its bare levels, the dipole and the work may therefore be far from a real surface's, and so may the line-up where the crystals hardly bond.", "Alone, the slab of GeO₂ has rearranged, moving an atom of O by 1.9 Å. Its bare levels are that slab's, and the work is measured against it."]}, "run_times": ["structure search with the learned potential PET-MAD and D3 (215 atoms): 1,241 s on 16 vCPUs (AMD EPYC).", "r²SCAN+rVV10 potentials and edges of a bulk crystal in our DFT code, 2 runs (2 to 9 atoms): 4 to 12 s each on 16 vCPUs (AMD EPYC).", "HSE06 band edges of a bulk crystal in our DFT code, 2 runs (2 to 9 atoms): 4 to 9 s each on 16 vCPUs (AMD EPYC).", "r²SCAN+rVV10 relaxation of a slab in our DFT code, 5 runs (80 to 215 atoms): 69 to 1,452 s each on 16 vCPUs (AMD EPYC, Intel Xeon).", "r²SCAN+rVV10 single point of a slab in our DFT code, 5 runs (80 to 215 atoms): 22 to 410 s each on 16 vCPUs (AMD EPYC, Intel Xeon)."]}